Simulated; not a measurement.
{"formula": "Cs2RaI4", "space_group": "C2/m", "property": "effective masses", "method": {"name": "r²SCAN+rVV10 without spin–orbit coupling or phonons, as the bare bands' conductivity masses, averaged over each edge's carriers at 300 K", "program": "The DFT code and BoltzTraP2 26.3.1", "known_error": "In our tests against HSE06 with spin–orbit coupling, r²SCAN's mean masses were 8% off for the electrons of 12 semiconductors and 13% off for the holes of nine, which were mostly too light."}, "notes": ["A carrier's mass is the harmonic mean over directions.", "The distance to the next band is the least at one k-point, among the states within 0.1 eV of the edge.", "Spin–orbit coupling on its heavy atoms can change the masses markedly.", "Coordinates of k are in the reciprocal axes of the conventional cell.", "The remaining notes are on the crystal's structure and ground state.", "Nearly all the compounds of Ra from which the hull is built are copies of like elements' compounds, so a missing competing phase is likelier than usual.", "The gap of a halide in r²SCAN+rVV10 is typically 25 to 35% too narrow, by our tests.", "With spin–orbit coupling a gap in r²SCAN+rVV10 is usually too narrow, so it needn't be nearer the real one than the gap without."], "values": {"electron_mass_mₑ": 0.6, "electron_masses_by_direction_mₑ": {"along b": 0.43, "at 12° from the normal to the bc plane": 0.47, "at 12° from c": 1.8}, "electron_density_of_states_mass_mₑ": 0.68, "effective_density_of_conduction_states_at_300_K_per_cm3": 1.4e+19, "conduction_bottom_at": "zone-boundary point k = (1, 0, 0)", "distance_to_the_next_conduction_band_eV": 1.17, "hole_mass_mₑ": 1.2, "hole_masses_by_direction_mₑ": {"at 12° from [10−1]": 0.56, "along b": 2.2, "at 7° from [101]": 3.9}, "hole_density_of_states_mass_mₑ": 1.5, "effective_density_of_valence_states_at_300_K_per_cm3": 4.6e+19, "valence_top_at": "Γ", "distance_to_the_next_valence_band_eV": 0.28}, "structure": {"cell": {"a": 14.34, "b": 5.296, "c": 10.46, "beta": 114.59}, "sites": [["Cs", "4i", 0.3502, 0, 0.3349], ["Ra", "2a", 0, 0, 0], ["I", "4i", 0.0742, 0, 0.3631], ["I", "4i", 0.3241, 0, 0.924]], "relaxed_in": "r²SCAN+rVV10", "starting_structure": "a guess, made by putting other elements into another crystal's structure, with its cell estimated from like compounds, by learned potentials and a fit to DFT's volumes"}, "ground_state": {"method": "r²SCAN+rVV10", "program": "dft", "energy_above_hull_meV_per_atom": 57, "magnetic_order": "none"}, "run_times": {"this_property": ["r²SCAN+rVV10 single point with band energies, 5 runs (7 atoms, 30 k-points): from 30 s (bands at 53 k-points) to 69 s (bands at 320 k-points) on 16 vCPUs (Intel Xeon), summing to 3.7 min.", "BoltzTraP2, band interpolation and Boltzmann transport (7 atoms, 5 bands, 521 irreducible k-points): 6 s on 4 vCPUs (AMD EPYC).", "Together these used 59 vCPU-minutes."]}}